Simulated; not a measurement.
{"formula": "Y7Ga3N2", "space_group": "Cmmm", "property": "orbital make-up of the electronic states", "method": {"name": "r²SCAN, with Löwdin's projections of the states", "program": "our DFT code", "known_error": "In our tests on 61 crystals, our DFT code and VASP agreed within 0.05 eV on a centre and 1 point on a share nine times in ten, but another choice of orbitals often changes a share by 10 to 60% of itself, and typically moves a centre by 0.1 eV, or by 0.3 for an early metal's d and 0.7 for a metal's p."}, "notes": ["Our DFT code projects the states on free atoms' orbitals, made orthogonal by Löwdin's method, and our own script averages over energy, so counts and shares are approximate.", "A shell's centre is the mean energy of the middle 80% of its filled states, over all its element's atoms, and its marks are the means around their 10% and 90% points. Its count includes its share of the bonds, so a formally empty shell has one too.", "What a shell has below the lowest energy that is counted, as in the 2s bands of N, O and F, is left out, so its count can be short.", "Energies are from the Fermi level, and states are counted down to −12 eV, or −17 for Ga 4s. A shell may have gaps between its marks, so its centre is a mean and needn't be a level. Weight in a distant band can pull a mark far out, and the centre too.", "Densities of states are of both spins, and are converged to about 5%, except beside narrow peaks and in dips. Those at the Fermi level are averaged over about 0.1 eV, so beside a steep edge they take in its tail.", "The rest of the states lies in shells that aren't named, such as most elements' outer s, or in no orbital, as between the atoms. Most metals' empty p shells aren't projected on, so their neighbours' counts and shares take in part of that weight.", "The d shell of Y is wide enough to take in part of the neighbours' states, so its weight in the filled states and at the Fermi level can be too high."], "structure": {"cell": {"a": 4.761, "b": 23.852, "c": 4.621}, "sites": [["Y", "2a", 0, 0, 0], ["Y", "4i", 0, 0.2017, 0], ["Y", "4i", 0, 0.3962, 0], ["Y", "4j", 0, 0.0973, 0.5], ["Ga", "2c", 0.5, 0, 0.5], ["Ga", "4j", 0, 0.3104, 0.5], ["N", "4i", 0, 0.1, 0]], "relaxed_in": "r²SCAN", "starting_structure": "a guess, made by putting other elements into a known structure and scaling its cell"}, "values": {"filled_shells": {"Y 4d": {"electrons_per_atom": 1.9, "centre_eV": -2.19, "lower_mark_eV": -5.4, "upper_mark_eV": -0.4}, "Ga 4s": {"electrons_per_atom": 1.2, "centre_eV": -6.14, "lower_mark_eV": -6.8, "upper_mark_eV": -4.6}, "Ga 4p": {"electrons_per_atom": 2.5, "centre_eV": -1.61, "lower_mark_eV": -3.0, "upper_mark_eV": -0.7}, "N 2p": {"electrons_per_atom": 4.1, "centre_eV": -3.99, "lower_mark_eV": -4.9, "upper_mark_eV": -2.8}}, "states_at_the_fermi_level_per_eV_per_atom": 0.35, "mean_states_per_eV_per_atom_in_ranges_from_the_fermi_level": {"−1.5 to 0 eV": 0.55, "−0.3 to 0 eV": 0.34, "0 to 0.3 eV": 0.38, "0 to 1.5 eV": 0.62}, "shares_at_the_fermi_level_percent": {"Y 4d": 83, "Ga 4p": 12, "N 2p": 1, "Ga 4s": 1, "the rest": 3}, "states_at_the_fermi_level_per_eV_per_atom_of_its_element": {"Y 4d": 0.49, "Ga 4s": 0.009, "Ga 4p": 0.16, "N 2p": 0.019}}, "ground_state": {"method": "r²SCAN", "program": "our DFT code", "energy_above_hull_meV_per_atom": 77, "magnetic_order": "none"}, "notes_on_the_results": {"notes": ["Within 1.5 eV of the Fermi level the density of states, per eV and atom and averaged over about 0.1 eV, is highest (1.11) at −1.20 eV. It stays above half of that from −2.28 to −0.98 eV. Within 1.5 eV of the Fermi level it is lowest (0.23) at −0.80 eV."]}, "run_times": {"this_property": ["Our DFT code, r²SCAN single point with density of states (12 atoms, 8×8×8 k-mesh, 14×14×14 k-mesh for the density of states): 60 s on 16 vCPUs (AMD EPYC)."]}}